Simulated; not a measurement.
{"formula": "Hf6C4As", "space_group": "Cmcm", "property": "orbital make-up of the electronic states", "method": {"name": "r²SCAN, with Löwdin's projections of the states", "program": "our DFT code", "known_error": "In our tests on 61 crystals, our DFT code and VASP agreed within 0.05 eV on a centre and 1 point on a share nine times in ten, but another choice of orbitals often changes a share by 10 to 60% of itself, and typically moves a centre by 0.1 eV, or by 0.3 for an early metal's d and 0.7 for a metal's p."}, "notes": ["Our DFT code projects the states on free atoms' orbitals, made orthogonal by Löwdin's method, and our own script averages over energy, so counts and shares are approximate.", "A shell's centre is the mean energy of the middle 80% of its filled states, over all its element's atoms, and its marks are the means around their 10% and 90% points. Its count includes its share of the bonds, so a formally empty shell has one too.", "Energies are from the Fermi level, and states are counted down to −17 eV. A shell may have gaps between its marks, so its centre is a mean and needn't be a level. Weight in a distant band can pull a mark far out, and the centre too.", "Densities of states are of both spins, and are converged to about 5%, except beside narrow peaks and in dips. Those at the Fermi level are averaged over about 0.1 eV, so beside a steep edge they take in its tail.", "The rest of the states lies in shells that aren't named, such as most elements' outer s, or in no orbital, as between the atoms. Most metals' empty p shells aren't projected on, so their neighbours' counts and shares take in part of that weight.", "These states are calculated without spin–orbit coupling, which would split Hf 5d."], "values": {"filled_shells": {"Hf 5d": {"electrons_per_atom": 2.9, "centre_eV": null, "lower_mark_eV": null, "upper_mark_eV": -0.8}, "C 2p": {"electrons_per_atom": 3.4, "centre_eV": -3.5, "lower_mark_eV": -5.4, "upper_mark_eV": -2.2}, "As 4s": {"electrons_per_atom": 1.5, "centre_eV": -12.29, "lower_mark_eV": -13.2, "upper_mark_eV": -9.4}, "As 4p": {"electrons_per_atom": 3.8, "centre_eV": -4.32, "lower_mark_eV": -6.1, "upper_mark_eV": -2.3}}, "states_at_the_fermi_level_per_eV_per_atom": 0.15, "mean_states_per_eV_per_atom_in_ranges_from_the_fermi_level": {"−1.5 to 0 eV": 0.27, "−0.3 to 0 eV": 0.18, "0 to 0.3 eV": 0.17, "0 to 1.5 eV": 0.33}, "shares_at_the_fermi_level_percent": {"Hf 5d": 83, "C 2p": 10, "As 4p": 2, "the rest": 4}, "states_at_the_fermi_level_per_eV_per_atom_of_its_element": {"Hf 5d": 0.24, "C 2p": 0.044, "As 4s": 0.001, "As 4p": 0.03}}, "structure": {"cell": {"a": 3.369, "b": 10.981, "c": 17.196}, "sites": [["Hf", "4a", 0, 0, 0], ["Hf", "4c", 0, 0.1513, 0.25], ["Hf", "8f", 0, 0.2744, 0.5776], ["Hf", "8f", 0, 0.4626, 0.1512], ["C", "8f", 0, 0.0904, 0.1235], ["C", "8f", 0, 0.361, 0.0401], ["As", "4c", 0, 0.8375, 0.25]], "relaxed_in": "r²SCAN", "starting_structure": "a guess, made by putting other elements into another crystal's structure, and relaxing or resizing it with learned potentials"}, "ground_state": {"method": "r²SCAN", "program": "our DFT code", "energy_above_hull_meV_per_atom": 0, "magnetic_order": "none"}, "notes_on_the_results": {"notes": ["Part of Hf 5d lies far down, among the s bands, which pull its lower mark down to −9.6 eV, and can pull its centre too, which comes out at −3.59 eV, so neither is given as a value.", "Within 1.5 eV of the Fermi level the density of states, per eV and atom and averaged over about 0.1 eV, is highest (0.42) at +1.20 eV. Within 1.5 eV of the Fermi level it is lowest (0.14) at +0.05 eV."]}, "run_times": {"this_property": ["Our DFT code, r²SCAN single point with density of states (22 atoms, 363 k-points, 1,600-point k-mesh for the density of states): 5.4 min on 16 vCPUs (Intel Xeon)."]}}